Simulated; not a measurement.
{"formula": "LaNiB4", "space_group": "I4/mmm", "property": "plasma frequency and Fermi velocity", "method": {"name": "r²SCAN", "program": "The DFT code and BoltzTraP2 26.3.1", "known_error": "In our tests on 28 metals, its plasma frequencies missed the measured ones by 13% in the median and were mostly too high, most of all in the magnets Fe and FeSn, at 1.7 and 2.6 times the measured."}, "notes": ["BoltzTraP2 interpolated the bands from 196 irreducible k-points. The sums over the Fermi surface are at 300 K, without spin–orbit coupling. The plasma frequency is Drude's, unscreened. All electrons are taken to have one mean free path λ, which isn't calculated. Correlations that make electrons heavier are left out."], "structure": {"cell": {"a": 7.763, "c": 8.707}, "sites": [["La", "4d", 0, 0.5, 0.25], ["La", "4e", 0, 0, 0.2937], ["Ni", "8i", 0.2264, 0, 0], ["B", "16l", 0.2223, 0.3864, 0], ["B", "16m", 0.2356, 0.2356, 0.1503]], "relaxed_in": "r²SCAN", "starting_structure": "a guess, made by putting other elements into another crystal's structure, and relaxing or resizing it with learned potentials"}, "values": {"plasma_frequency_eV": 2.45, "rms_fermi_velocity_1e5_m_per_s": 2.49, "resistivity_times_mean_free_path_1e-16_ohm_m2": 22.3, "lowest_plasma_frequency_eV": 2.38, "highest_plasma_frequency_eV": 2.59, "resistivity_times_mean_free_path_along_best_axis_1e-16_ohm_m2": 20.4, "resistivity_times_mean_free_path_along_worst_axis_1e-16_ohm_m2": 23.4}, "ground_state": {"method": "r²SCAN", "program": "dft", "energy_above_hull_meV_per_atom": 28, "magnetic_order": "none"}, "notes_on_the_results": {"notes": ["The plasma frequency is 2.38 eV in the ab plane and 2.59 along c, with a root mean square of 2.45. On their own k-mesh, these sums have 0.41 states per eV and atom at the Fermi level.", "The resistivity times λ is 23.4 × 10⁻¹⁶ Ω m² in the ab plane and 20.4 along c, with a harmonic mean of 22.3."]}, "run_times": {"this_property": ["r²SCAN single point with band energies, 5 runs (24 atoms, 192 k-points): from 9 s (bands at 40 k-points) to 34 s (bands at 320 k-points) on 16 vCPUs (AMD EPYC), summing to 1.8 min.", "BoltzTraP2, band interpolation and Boltzmann transport, 3 runs (24 atoms, 6 bands): from 3 s (40 irreducible k-points) to 3 s (196 irreducible k-points) on 4 vCPUs (AMD EPYC), summing to 9 s.", "Together these used 29 vCPU-minutes."]}}